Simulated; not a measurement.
{"formula": "TaMo10", "space_group": "C2/m", "property": "orbital make-up of the electronic states", "method": {"name": "r²SCAN, with Löwdin's projections of the states", "program": "our DFT code", "known_error": "In our tests on 61 crystals, our DFT code and VASP agreed within 0.05 eV on a centre and 1 point on a share nine times in ten, but another choice of orbitals often changes a share by 10 to 60% of itself, and typically moves a centre by 0.1 eV, or by 0.3 for an early metal's d and 0.7 for a metal's p."}, "notes": ["Our DFT code projects the states on free atoms' orbitals, made orthogonal by Löwdin's method, and our own script averages over energy, so counts and shares are approximate.", "A shell's centre is the mean energy of the middle 80% of its filled states, over all its element's atoms, and its marks are the means around their 10% and 90% points. Its count includes its share of the bonds, so a formally empty shell has one too.", "Energies are from the Fermi level, and states are counted down to −17 eV. A shell may have gaps between its marks, so its centre is a mean and needn't be a level. Weight in a distant band can pull a mark far out, and the centre too.", "Densities of states are of both spins, and are converged to about 5%, except beside narrow peaks and in dips. Those at the Fermi level are averaged over about 0.1 eV, so beside a steep edge they take in its tail.", "The rest of the states lies in shells that aren't named, such as most elements' outer s, or in no orbital, as between the atoms. Most metals' empty p shells aren't projected on, so their neighbours' counts and shares take in part of that weight.", "These states are calculated without spin–orbit coupling, which would split Ta 5d."], "values": {"filled_shells": {"Ta 5d": {"electrons_per_atom": 3.9, "centre_eV": -2.7, "lower_mark_eV": -4.6, "upper_mark_eV": -0.9}, "Mo 4d": {"electrons_per_atom": 5.2, "centre_eV": -2.86, "lower_mark_eV": -4.7, "upper_mark_eV": -1.1}}, "states_at_the_fermi_level_per_eV_per_atom": 0.47, "mean_states_per_eV_per_atom_in_ranges_from_the_fermi_level": {"−1.5 to 0 eV": 0.67, "−0.3 to 0 eV": 0.47, "0 to 0.3 eV": 0.54, "0 to 1.5 eV": 0.87}, "shares_at_the_fermi_level_percent": {"Mo 4d": 79, "Ta 5d": 6, "the rest": 14}, "states_at_the_fermi_level_per_eV_per_atom_of_its_element": {"Ta 5d": 0.33, "Mo 4d": 0.41}}, "structure": {"cell": {"a": 13.049, "b": 4.474, "c": 6.889, "beta": 120.06}, "sites": [["Ta", "2a", 0, 0, 0], ["Mo", "4i", 0.0912, 0, 0.4566], ["Mo", "4i", 0.1829, 0, 0.908], ["Mo", "4i", 0.272, 0, 0.363], ["Mo", "4i", 0.3617, 0, 0.8162], ["Mo", "4i", 0.455, 0, 0.2729]], "relaxed_in": "r²SCAN", "starting_structure": "a guess, made by putting other elements into another crystal's structure, and relaxing or resizing it with learned potentials"}, "ground_state": {"method": "r²SCAN", "program": "our DFT code", "energy_above_hull_meV_per_atom": 4, "magnetic_order": "none"}, "notes_on_the_results": {"notes": ["Within 1.5 eV of the Fermi level the density of states, per eV and atom and averaged over about 0.1 eV, is highest (1.54) at the lower end of that range. Within 1.5 eV of the Fermi level it is lowest (0.46) at −0.60 eV."]}, "run_times": {"this_property": ["Our DFT code, r²SCAN single point with density of states (11 atoms, 486 k-points, 2,816-point k-mesh for the density of states): 47 s on 16 vCPUs (AMD EPYC)."]}}